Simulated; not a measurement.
{"formula": "TaOAt2", "space_group": "C2/m", "property": "band gap", "method": {"name": "HSE06, without phonons or spin–orbit coupling, but for the values that name the coupling", "program": "dft", "known_error": "We have no test on such crystals, and in our tests on other compounds of early transition metals HSE06 was usually wider than the measured gap, mostly an edge of absorption, by 0.4 to 1.0 eV."}, "notes": ["The change that spin–orbit coupling makes to the gap is from HSE06 made self-consistent with it.", "Coordinates of k are in the reciprocal axes of the conventional cell.", "The remaining notes are on the crystal's structure and ground state.", "Nearly all the compounds of At from which the hull is built are copies of like elements' compounds, so a missing competing phase is likelier than usual.", "Spin–orbit coupling, left out unless a result names it, is strong in At. In our r²SCAN tests it raised four astatides' formation energies by 0.2 eV per At atom, lowered KAtF₄'s by as much, and narrowed the astatides' gaps by up to 0.9 eV."], "caution": "The crystal's structure or ground state is in some doubt; see the notes after the results.", "values": {"band_gap_eV": 1.38, "gap_type": "indirect", "valence_top_at": "Γ", "conduction_bottom_at": "zone-boundary point k = (1, 0, −0.5)", "least_direct_gap_eV": 1.54, "least_direct_gap_at": "Γ", "band_gap_with_spin_orbit_eV": 1.15, "least_direct_gap_with_spin_orbit_eV": 1.3}, "structure": {"cell": {"a": 15.973, "b": 3.878, "c": 7.629, "beta": 105.45}, "sites": [["Ta", "4i", 0.0005, 0, 0.2987], ["O", "4i", 0.4993, 0, 0.7086], ["At", "4i", 0.1261, 0, 0.0692], ["At", "4i", 0.1567, 0, 0.5897]], "relaxed_in": "r²SCAN+rVV10", "starting_structure": "a guess, made by putting other elements into another crystal's structure, with its cell estimated from like compounds, by learned potentials and a fit to DFT's volumes"}, "ground_state": {"method": "r²SCAN+rVV10", "program": "dft", "energy_above_hull_meV_per_atom": 7, "band_gap_eV": 0.92, "band_gap_with_spin_orbit_eV": 0.71, "magnetic_order": "none"}, "notes_on_the_results": {"notes": ["The coupling changes the ground state's gap by at most a third, and on average narrows its direct gaps by under a third of the least one, so the bands are taken not to be inverted by it.", "The remaining notes are on the crystal's structure and ground state.", "One compound that might be among its lowest competing phases, Ta₂At₅ (structure by analogy, space group Ia-3d, with 168 atoms in its primitive cell), went uncalculated, so the energy above the hull may be too low."]}, "run_times": {"this_property": ["HSE06 single point with band energies, 3 runs (8 atoms): from 34 s (36 k-points, bands at 4 k-points) to 2.0 min (72 k-points, bands at 5 k-points) on 16 vCPUs (Intel Xeon), summing to 3.6 min.", "HSE06 single point, 3 runs (8 atoms): from 25 s (36 k-points) to 67 s (80 k-points) on 16 vCPUs (Intel Xeon), summing to 2.1 min.", "HSE06+SOC single point with band energies (8 atoms, 72 k-points, bands at 2 k-points): 13 min on 32 vCPUs (Intel Xeon).", "Together these used 8.3 vCPU-hours."]}}